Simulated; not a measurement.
{"series": "Core-level shifts of O in wurtzite GaN", "what_changes": "its site, its partner and the charge", "about": "These values are gathered from the members' own records, and the series may have further members that aren't given here. A pair of members is compared in the methods that have both. The methods disagree on it if two put it in opposite orders, each by more than any stated margin, and it's otherwise too close to tell if one is within that margin. Signs are counted likewise. A percentage is null where the mean size is within the margin. Agreement between methods doesn't show that they're right.", "quantities": [{"quantity": "its O 1s shift, against the line of O_N(+1) in the same crystal, in eV", "methods_and_checks": ["Each is a ΔSCF shift in VASP, with a whole core hole, on r²SCAN's structure in a cell of 156 sites, and is positive for a higher binding energy. A small v is a vacancy. This method missed its lab check: r²SCAN's shifts of hosts' atoms were a mean 56% off those measured for the same bonds at surfaces, at interfaces and in films, mostly too large at charged defects and too small at neutral ones, and its shifts of guests were 89% off. That of Si–H in silicon had the wrong sign, and no metal's line was checked."], "members": [{"member": "Al_Ga–O_N(+1)", "note": "The O has 1 Al at 1.90 Å and 3 Ga at 2.06 to 2.08 Å.", "r²SCAN": 0.14, "HSE06": 0.12, "PBEsol": 0.11}, {"member": "As_N–O_N(+1)", "note": "The O has 4 Ga at 2.00 to 2.03 Å.", "r²SCAN": -0.08, "HSE06": -0.08, "PBEsol": -0.08}, {"member": "B_Ga–O_N(+1)", "note": "The O has 3 Ga at 1.92 to 1.93 Å.", "r²SCAN": -0.86, "HSE06": -0.9, "PBEsol": -0.82}, {"member": "Be_Ga–O_N(0)", "note": "The O has 3 Ga at 1.95 Å and 1 Be at 2.34 Å.", "r²SCAN": -0.95, "HSE06": -0.98, "PBEsol": -0.91}, {"member": "Cd_Ga–O_N(0)", "note": "The O has 3 Ga at 1.95 to 1.97 Å and 1 Cd at 2.28 Å.", "r²SCAN": -0.77, "HSE06": -0.78, "PBEsol": -0.74}, {"member": "F_N–O_N(+1)", "note": "The O has 4 Ga at 1.95 to 2.11 Å.", "r²SCAN": -0.52, "HSE06": -0.54, "PBEsol": -0.47}, {"member": "Ge_Ga–O_N(0)", "note": "The O has 3 Ga at 1.88 to 1.89 Å.", "r²SCAN": -1.96, "HSE06": -1.99, "PBEsol": -1.82}, {"member": "In_Ga–O_N(+1)", "note": "The O has 3 Ga at 2.00 to 2.02 Å and 1 In at 2.17 Å.", "r²SCAN": -0.08, "HSE06": -0.07, "PBEsol": -0.08}, {"member": "Li_Ga–O_N(-1)", "note": "The O has 3 Ga at 1.94 to 1.95 Å and 1 Li at 2.12 Å.", "r²SCAN": -1.27, "HSE06": -1.3, "PBEsol": -1.23}, {"member": "Mg_Ga–O_N(0)", "note": "The O has 3 Ga at 1.99 to 2.00 Å and 1 Mg at 2.05 Å.", "r²SCAN": -0.56, "HSE06": -0.59, "PBEsol": -0.57}, {"member": "O_N–F_i(0)", "note": "The O has 3 Ga at 1.86 to 1.96 Å and 1 F at 2.22 Å.", "r²SCAN": -1.5, "HSE06": -1.52, "PBEsol": -1.43}, {"member": "O_N–H_i(0)", "note": "The O has 4 Ga at 1.92 to 2.13 Å.", "r²SCAN": -1.09, "HSE06": -1.11, "PBEsol": -1.06}, {"member": "O_N–P_N(+1)", "note": "The O has 4 Ga at 2.01 to 2.03 Å.", "r²SCAN": -0.05, "HSE06": -0.04, "PBEsol": -0.05}, {"member": "O_N–Sc_Ga(+1)", "note": "The O has 3 Ga at 2.01 to 2.03 Å and 1 Sc at 2.08 Å.", "r²SCAN": -0.08, "HSE06": -0.05, "PBEsol": -0.09}, {"member": "O_N–Sn_Ga(0)", "note": "The O has 3 Ga at 1.89 to 1.91 Å.", "r²SCAN": -2.02, "HSE06": -2.05, "PBEsol": -1.87}, {"member": "O_N–Zn_Ga(0)", "note": "The O has 3 Ga at 1.96 to 1.98 Å and 1 Zn at 2.19 Å.", "r²SCAN": -0.74, "HSE06": -0.76, "PBEsol": -0.71}, {"member": "O_N–v_Ga(-2)", "note": "The O has 3 Ga at 1.89 to 1.90 Å.", "r²SCAN": -1.93, "HSE06": -1.96, "PBEsol": -1.87}, {"member": "O_N–v_N(0)", "note": "The O has 4 Ga at 1.93 to 2.20 Å.", "r²SCAN": -1.08, "HSE06": -1.11, "PBEsol": -1.03}, {"member": "O_i(-2)", "note": "The O has 3 Ga at 1.89 Å and 3 N at 2.36 to 2.37 Å.", "r²SCAN": -4.88, "HSE06": -4.95, "PBEsol": -4.61}, {"member": "O_i(0)", "note": "The O has 1 N at 1.46 Å and 2 Ga at 1.81 to 1.95 Å.", "r²SCAN": -0.71, "HSE06": -0.72, "PBEsol": -0.62}], "agreement": {"margin": 0.1, "all methods": {"on_each_member's_sign": {"agree": 16, "disagree": 0, "too_close_to_tell": 4}, "on_each_pair's_order": {"agree": 173, "disagree": 0, "too_close_to_tell": 17}}, "HSE06 against r²SCAN": {"on_each_member's_sign": {"agree": 16, "disagree": 0, "too_close_to_tell": 4}, "on_each_pair's_order": {"agree": 174, "disagree": 0, "too_close_to_tell": 16}, "mean_difference": -0.0195, "mean_absolute_difference_as_percent_of_the_mean_size": 2.3, "mean_absolute_difference_in_changes_between_members_as_percent_of_their_mean_size": 2.0}, "PBEsol against r²SCAN": {"on_each_member's_sign": {"agree": 16, "disagree": 0, "too_close_to_tell": 4}, "on_each_pair's_order": {"agree": 173, "disagree": 0, "too_close_to_tell": 17}, "mean_difference": 0.052, "mean_absolute_difference_as_percent_of_the_mean_size": 5.4, "mean_absolute_difference_in_changes_between_members_as_percent_of_their_mean_size": 6.4}}}]}